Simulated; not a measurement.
{"property": "how strain changes a point defect's energies", "host": "4H-SiC", "formula": "SiC", "defect": "Ga on a site of Si paired with an interstitial C", "symbol": "Ga_Si–C_i", "method": "Plane-wave PAW DFT, in a supercell of 400 sites with one k-point at Γ, Gaussian smearing of 0.01 eV and no symmetry, at 0 K and without vibrations, dispersion or spin–orbit coupling. Each charge starts from its own lowest site, structure and spin, which a search of many sites, rebonded shapes and random moves had found in r²SCAN and HSE06, without strain and with an older build. HSE06 relaxed the atoms to 0.005 eV/Å without strain, and to 0.01 at each strain of the series. DD-r²SCAN and r²SCAN each moved the atoms again, without strain. Each method has its own lattice and elastic constants, and its cutoff's middle is 390 eV in HSE06, 450 eV in DD-r²SCAN and 450 eV in r²SCAN. DD-r²SCAN is a dielectric-dependent global hybrid on r²SCAN, whose 15.1% of exact exchange is the inverse of r²SCAN's optical permittivity. G₀W₀ gives only the slope of the host's gap, on r²SCAN's orbitals and lattice and among 6×6×2 k-points. Each relaxed cell was searched for lower electronic states, with an open shell's net spin held. A strained one starts from the unstrained structure and magnetic order, so another form may come lower under strain. Dipoles come from the stress less the perfect supercell's, averaged over the defect's own symmetry. Charged formation energies have Kumagai and Oba's correction, with r²SCAN's static permittivity and its slope in the strain. Their dipoles take the band edge's own slope, in place of the program's estimated offset.", "known_error": "Against measurements, and as a share of their mean size, HSE06 missed the volumes of 12 dopants in Si, Ge, GaAs and diamond by 20% on average, the pressure shifts of 16 levels in Si, Ge, GaAs and InP by 19%, and the traceless dipoles of 6 defects in Si and diamond by 26%, with every clear sign right. Most of those levels' shifts are largely the band's own. No other host was checked, and so no oxide or nitride.", "definitions": "Strain and stress are positive in tension. The conventional cell's a lies along x and its b in the plane of x and y, and tensors are listed as xx, yy, zz, yz, xz and xy. The elastic dipole is minus the formation energy's slope in the strain, with the atoms' chemical potentials fixed. The relaxation volume is that energy's slope in the pressure, where 1 Å³ is 6.24 meV/GPa. It's the crystal's change of volume at a fixed number of sites. An atom's listed neighbours are only its nearest, and may leave out bonds that are over about a tenth longer. A charged defect's values depend on where its electrons go, and have the Fermi level tied to the valence band's top unless they name the conduction band. Where a strain splits either edge, dipoles and slopes take its mean, while the series takes the highest valence state and the lowest conduction one. Under biaxial strain the crystal is a film on the named plane with a free face, and under uniaxial stress a bar along the named direction with free sides, both by linear elasticity. Slopes are for the printed orientation under each equivalent plane or direction. The series takes at each sign the one that lowers the energy most, as if the defect could turn. Each charge is oriented and turned by itself, so the difference of two charges' printed slopes needn't be a level's. The values hold only for the printed form and its copies under the host's symmetry. Any form on an unlike site or along an unlike bond (basal instead of along c, or the reverse) wasn't strained, though it can lie close in energy and have slopes of the other sign.", "notes": [], "host_crystal": {"space_group": "P6_3mc", "a_b_c_Å": {"HSE06": [3.073, 3.073, 10.056], "DD-r²SCAN": [3.069, 3.069, 10.048], "r²SCAN": [3.078, 3.078, 10.077]}, "volume_per_atom_Å3": {"HSE06": 10.28, "DD-r²SCAN": 10.25, "r²SCAN": 10.33}, "bulk_modulus_GPa": {"HSE06": 233, "DD-r²SCAN": 235, "r²SCAN": 227}, "elastic_constants_in_HSE06_GPa": {"C11": 528, "C12": 115, "C13": 58, "C33": 577, "C44": 171, "C66": 207}, "band_gap_eV": {"HSE06": 3.15, "DD-r²SCAN": 3.51, "r²SCAN": 2.61}, "gap_under_pressure_meV_per_GPa": {"HSE06": 2.4, "DD-r²SCAN": 3.0, "r²SCAN": 2.2, "G₀W₀": 4.4}, "dipole_to_add_per_unit_charge_for_the_conduction_band_in_HSE06_eV": [-2.6, -2.6, 6.7, 0.0, 0.0, 0.0]}, "states": [{"charge": 1, "net_spin_μB": 0, "structure_in_HSE06": {"point_group_within_0.1_Å": "m", "in_words": "One Ga has 3 C at 1.95 to 1.96 Å and 1 C at 2.13 Å, and lies 0.27 Å from a site of Si, which in the perfect crystal has 4 neighbours at a mean 1.89 Å. One C has 1 C at 1.24 Å and 1 Si at 1.79 Å, and lies 0.66 Å from a site of C, which in the perfect crystal has 4 neighbours at a mean 1.88 Å. One C has 1 C at 1.24 Å and 2 Si at 1.88 Å, and lies 0.58 Å from a site of C, which in the perfect crystal has 4 neighbours at a mean 1.88 Å. The host's other largest moves are Si by 0.47 Å.", "nearest_atoms_Å": ["Ga 1.19 0.68 0.52", "C -0.29 -0.17 -0.77", "C -0.90 -0.52 0.25", "Si -0.50 -0.29 -2.54", "Si -0.60 -2.34 0.59", "Si -2.33 0.65 0.59", "C 2.61 -0.40 -0.25", "C 0.96 2.46 -0.25", "C 0.94 0.54 2.45"]}, "Bader_charges_and_volumes_in_HSE06": "Ga +1.33 e and 9.6 Å³; C -0.83 e and 10.4 Å³; C -1.01 e and 10.8 Å³; the perfect host's C -2.87 e and 16.3 Å³; the perfect host's Si +2.87 e and 4.3 Å³", "elastic_dipole_eV": {"HSE06": [18.5, 19.1, 27.0, -2.8, -4.8, -0.5], "DD-r²SCAN": [18.9, 19.3, 26.8, -2.8, -4.8, -0.4], "r²SCAN": [18.9, 19.1, 25.7, -2.7, -4.6, -0.1]}, "relaxation_volume_Å3": {"HSE06": 14.9, "DD-r²SCAN": 14.8, "r²SCAN": 15.0}, "relaxation_volume_with_the_Fermi_level_at_the_conduction_band_Å3": {"HSE06": 15.2, "DD-r²SCAN": 15.3, "r²SCAN": 15.4}, "slopes_of_the_formation_energy": {"meV_per_%_of_biaxial_strain": {"(0 0 1)": {"HSE06": -323, "DD-r²SCAN": -334, "r²SCAN": -334}}, "meV_per_%_of_strain_under_uniaxial_stress": {"[1 0 0], [1 1 0]": {"HSE06": -124, "DD-r²SCAN": -130, "r²SCAN": -133}, "[0 1 0]": {"HSE06": -135, "DD-r²SCAN": -138, "r²SCAN": -136}}}}, {"charge": 0, "net_spin_μB": 1, "structure_in_HSE06": {"point_group_within_0.04_Å": "m", "in_words": "One Ga has 3 C at 1.96 Å and 2 C at 2.20 Å, and lies 0.21 Å from a site of Si, which in the perfect crystal has 4 neighbours at a mean 1.88 Å. One C has 1 C at 1.28 Å, 1 Si at 1.79 Å and 1 Si at 1.97 Å, and lies 0.67 Å from a site of C, which in the perfect crystal has 4 neighbours at a mean 1.88 Å. A second has the same distances. The host's other largest moves are Si by 0.31 Å and Si by 0.31 Å. The largest moments, in μB, are 0.24 on C and 0.24 on C.", "nearest_atoms_Å": ["C 0.64 -0.64 -0.29", "C -0.64 -0.64 -0.29", "Ga 0.00 1.28 0.58", "Si -1.83 -1.65 0.58", "Si 1.83 -1.65 0.58", "C -1.66 2.02 -0.15", "C 1.66 2.02 -0.15", "C 0.00 1.06 2.52", "Si 0.00 -0.65 -2.15"]}, "Bader_charges_and_volumes_in_HSE06": "Ga +1.36 e and 9.3 Å³; C -1.18 e and 10.9 Å³; C -1.18 e and 10.9 Å³", "elastic_dipole_eV": {"HSE06": [34.6, 13.8, 16.3, -1.3, 0.0, 0.0], "DD-r²SCAN": [35.5, 13.8, 16.2, -1.3, 0.0, 0.0], "r²SCAN": [34.7, 13.3, 15.6, -1.3, 0.0, 0.0]}, "relaxation_volume_Å3": {"HSE06": 14.8, "DD-r²SCAN": 14.8, "r²SCAN": 15.0}, "slopes_of_the_formation_energy": {"meV_per_%_of_biaxial_strain": {"(0 0 1)": {"HSE06": -451, "DD-r²SCAN": -463, "r²SCAN": -453}}, "meV_per_%_of_strain_under_uniaxial_stress": {"[1 0 0]": {"HSE06": -304, "DD-r²SCAN": -315, "r²SCAN": -309}, "[1 1 0], [0 1 0]": {"HSE06": -116, "DD-r²SCAN": -119, "r²SCAN": -117}}}}, {"charge": -1, "net_spin_μB": 0, "structure_in_HSE06": {"point_group_within_0.1_Å": "m", "in_words": "One Ga has 3 C at 1.97 Å and 2 C at 2.15 Å, and lies 0.18 Å from a site of Si, which in the perfect crystal has 4 neighbours at a mean 1.88 Å. One C has 1 C at 1.34 Å and 2 Si at 1.78 to 1.87 Å, and lies 0.72 Å from a site of C, which in the perfect crystal has 4 neighbours at a mean 1.88 Å. A second has the same distances.", "nearest_atoms_Å": ["C -0.67 -0.61 -0.30", "C 0.67 -0.61 -0.30", "Ga 0.00 1.22 0.60", "Si -1.79 -1.65 0.63", "Si 1.79 -1.65 0.63", "Si 0.00 -0.64 -2.04", "C -1.66 2.02 -0.10", "C 1.66 2.02 -0.10", "C 0.00 1.04 2.56"]}, "Bader_charges_and_volumes_in_HSE06": "Ga +1.37 e and 9.2 Å³; C -1.44 e and 11.3 Å³; C -1.44 e and 11.3 Å³", "elastic_dipole_eV": {"HSE06": [30.1, 13.3, 22.1, -0.5, 0.0, 0.0], "DD-r²SCAN": [31.1, 13.4, 22.1, -0.5, 0.0, 0.0], "r²SCAN": [30.3, 12.9, 21.2, -0.5, 0.0, 0.0]}, "relaxation_volume_Å3": {"HSE06": 15.0, "DD-r²SCAN": 15.1, "r²SCAN": 15.2}, "relaxation_volume_with_the_Fermi_level_at_the_conduction_band_Å3": {"HSE06": 14.7, "DD-r²SCAN": 14.6, "r²SCAN": 14.8}, "slopes_of_the_formation_energy": {"meV_per_%_of_biaxial_strain": {"(0 0 1)": {"HSE06": -390, "DD-r²SCAN": -404, "r²SCAN": -394}}, "meV_per_%_of_strain_under_uniaxial_stress": {"[1 0 0]": {"HSE06": -255, "DD-r²SCAN": -268, "r²SCAN": -262}, "[1 1 0], [0 1 0]": {"HSE06": -104, "DD-r²SCAN": -108, "r²SCAN": -105}}}}], "levels": [{"transition": "(+1/0)", "notes": ["These charges' lowest forms are different centres, on unlike sites. So this level and its shifts hold only if the defect can move from one to the other."], "above_the_valence_band_eV": {"HSE06": 1.54, "DD-r²SCAN": 1.66, "r²SCAN": 1.2}, "growth_of_its_distance_from_the_valence_band_meV_per_GPa": {"HSE06": 0, "DD-r²SCAN": 0, "r²SCAN": 0}, "growth_of_its_distance_from_the_conduction_band_meV_per_GPa": {"HSE06": 3, "DD-r²SCAN": 3, "r²SCAN": 3}}, {"transition": "(0/-1)", "above_the_valence_band_eV": {"HSE06": 2.02, "DD-r²SCAN": 2.2, "r²SCAN": 1.65}, "growth_of_its_distance_from_the_valence_band_meV_per_GPa": {"HSE06": 1, "DD-r²SCAN": 2, "r²SCAN": 1}, "growth_of_its_distance_from_the_conduction_band_meV_per_GPa": {"HSE06": 1, "DD-r²SCAN": 1, "r²SCAN": 1}}], "agreement_of_the_methods": "Each of the defect's volumes and slopes has 3 methods. Of the 14 that aren't close to zero, they agree on every sign, and their range is a median 3% of the largest size.", "series_in_HSE06": {"hydrostatic_pressure": {"volume_change_%": [-1.5, 0.0, 1.5], "pressure_GPa": [3.6, 0.0, -3.38], "band_gap_eV": [3.154, 3.146, 3.137], "charge_+1": {"change_in_formation_energy_meV": [327, 0, -320], "the_same_at_the_conduction_band_meV": [335, 0, -329], "mean_distance_from_Ga_to_its_4_nearest_C_Å": [1.986, 1.996, 2.006], "mean_distance_from_C_to_its_1_nearest_C_Å": [1.236, 1.238, 1.239]}, "charge_0": {"change_in_formation_energy_meV": [327, 0, -319], "mean_distance_from_Ga_to_its_3_nearest_C_Å": [1.949, 1.958, 1.968], "mean_distance_from_C_to_its_1_nearest_C_Å": [1.278, 1.279, 1.28]}, "charge_-1": {"change_in_formation_energy_meV": [331, 0, -324], "mean_distance_from_Ga_to_its_5_nearest_C_Å": [2.029, 2.041, 2.052], "mean_distance_from_C_to_its_1_nearest_C_Å": [1.341, 1.343, 1.344]}, "(+1/0)_between_different_centres_above_the_valence_band_eV": [1.542, 1.542, 1.543], "(0/-1)_above_the_valence_band_eV": [2.021, 2.017, 2.013]}, "biaxial_strain_on_(0 0 1)": {"strain_%": [-2.0, -1.0, 0.0, 1.0, 2.0], "stress_GPa": [-13.71, -6.58, 0.0, 6.06, 11.62], "volume_change_per_unit_strain": 1.8, "band_gap_eV": [2.986, 3.073, 3.146, 3.145, 3.042], "rise_of_the_valence_top_beyond_its_mean_slope_meV": [14, 3, 0, 62, 158], "charge_+1": {"change_in_formation_energy_meV": [640, 320, 0, -268, -515], "the_same_at_the_conduction_band_meV": [480, 247, 0, -268, -619], "mean_distance_from_Ga_to_its_4_nearest_C_Å": [1.997, 1.998, 1.996, 1.995, 1.997], "mean_distance_from_C_to_its_1_nearest_C_Å": [1.231, 1.233, 1.238, 1.242, 1.247]}, "charge_0": {"change_in_formation_energy_meV": [908, 453, 0, -449, -893], "mean_distance_from_Ga_to_its_3_nearest_C_Å": [1.939, 1.948, 1.958, 1.969, 1.979], "mean_distance_from_C_to_its_1_nearest_C_Å": [1.275, 1.277, 1.279, 1.282, 1.284]}, "charge_-1": {"change_in_formation_energy_meV": [749, 382, 0, -454, -947], "mean_distance_from_Ga_to_its_5_nearest_C_Å": [2.016, 2.028, 2.041, 2.054, 2.068], "mean_distance_from_C_to_its_1_nearest_C_Å": [1.336, 1.34, 1.343, 1.345, 1.348]}, "(+1/0)_between_different_centres_above_the_valence_band_eV": [1.81, 1.675, 1.542, 1.361, 1.164], "(0/-1)_above_the_valence_band_eV": [1.858, 1.946, 2.017, 2.012, 1.963]}, "uniaxial_stress_along_[1 0 0]_unless_another_is_named": {"strain_%": [-1.0, 0.0, 1.0], "stress_GPa": [-5.12, 0.0, 4.87], "volume_change_per_unit_strain": 0.71, "band_gap_eV": [3.04, 3.146, 3.068], "rise_of_the_valence_top_beyond_its_mean_slope_meV": [55, 0, 50], "charge_+1": {"direction": ["[1 0 0]", null, "[0 1 0]"], "change_in_formation_energy_meV": [174, 0, -87], "the_same_at_the_conduction_band_meV": [68, 0, -165], "mean_distance_from_Ga_to_its_4_nearest_C_Å": [1.998, 1.996, 2.0], "mean_distance_from_C_to_its_1_nearest_C_Å": [1.235, 1.238, 1.239]}, "charge_0": {"direction": ["[1 1 0]", null, "[1 0 0]"], "change_in_formation_energy_meV": [112, 0, -301], "mean_distance_from_Ga_to_its_3_nearest_C_Å": [1.956, 1.958, 1.965], "mean_distance_from_C_to_its_1_nearest_C_Å": [1.279, 1.279, 1.281]}, "charge_-1": {"direction": ["[1 1 0]", null, "[1 0 0]"], "change_in_formation_energy_meV": [43, 0, -302], "mean_distance_from_Ga_to_its_5_nearest_C_Å": [2.036, 2.041, 2.045], "mean_distance_from_C_to_its_1_nearest_C_Å": [1.342, 1.343, 1.345]}, "(+1/0)_between_different_centres_above_the_valence_band_eV": [1.48, 1.542, 1.328], "(0/-1)_above_the_valence_band_eV": [1.949, 2.017, 2.016]}}, "run_times": ["HSE06 relaxation and search for lower states of the perfect supercell, in the DFT code (400 atoms): 36 s on one H200.", "HSE06 relaxation and search for lower states, in the DFT code, 3 runs (401 atoms): 34 to 39 s each on one H100.", "HSE06 relaxations and searches for lower states under strain of the perfect supercell, in the DFT code, 4 runs (400 atoms): 63 to 113 s each on one H200.", "HSE06 relaxations and searches for lower states under strain, in the DFT code, 3 runs (401 atoms): 209 to 231 s each on one H100.", "HSE06 relaxations and searches for lower states under strain of the perfect supercell, in the DFT code (400 atoms): 61 s on one H100.", "DD-r²SCAN relaxation and search for lower states of the perfect supercell, in the DFT code (400 atoms): 45 s on one H100.", "DD-r²SCAN relaxation and search for lower states, in the DFT code, 3 runs (401 atoms): 49 to 51 s each on one H100.", "r²SCAN relaxation and search for lower states of the perfect supercell, in the DFT code (400 atoms): 122 s on 16 vCPUs (AMD EPYC).", "r²SCAN relaxation and search for lower states, in the DFT code, 3 runs (401 atoms): 177 to 360 s each on 16 vCPUs (AMD EPYC 9755, Intel Xeon 6975P-C)."]}